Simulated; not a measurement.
{"formula": "Cs2ZrSb2", "space_group": "Ibam", "property": "Bader charges", "method": {"name": "r²SCAN+rVV10, with Bader's analysis of the density", "program": "our DFT code", "known_error": "In our tests on over 100 crystals, our DFT code's and VASP's mean charges of an element differed by 0.01 e in the median, and by about 0.3 e at most, in perchlorates, where our DFT code's match a calculation with all the electrons."}, "notes": ["A Bader charge is not an oxidation state: in a salt it's usually smaller, and in an alloy it also counts how the atoms share the space.", "Our own script averages the atoms' charges, and gives any maximum of the density on a bond between two like atoms of a non-metal or metalloid to those atoms.", "The values leave out spin–orbit coupling.", "The remaining notes are on the crystal's structure and ground state.", "Without spin–orbit coupling, a narrow gap in r²SCAN+rVV10 of a compound of Sb, Te, Hg or Tl can be too wide as well as too narrow."], "values": {"mean_charges_e": {"Cs": 0.74, "Zr": 1.52, "Sb": -1.49}, "mean_basin_volumes_Å3": {"Cs": 44.6, "Zr": 19.0, "Sb": 61.1}}, "structure": {"cell": {"a": 8.227, "b": 15.456, "c": 7.338}, "sites": [["Cs", "8j", 0.1497, 0.3485, 0], ["Zr", "4a", 0, 0, 0.25], ["Sb", "8j", 0.182, 0.0992, 0]], "relaxed_in": "r²SCAN+rVV10", "starting_structure": "a guess, made by putting other elements into another crystal's structure, and relaxing or resizing it with learned potentials"}, "ground_state": {"method": "r²SCAN+rVV10", "program": "our DFT code", "energy_above_hull_meV_per_atom": 28, "magnetic_order": "none"}, "run_times": {"this_property": ["Our DFT code, r²SCAN+rVV10 single point with Bader charges (10 atoms, 75 k-points): 49 s on 4 vCPUs (Intel Xeon)."]}}